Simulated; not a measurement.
{"formula": "CuAl3Se5", "space_group": "P1", "property": "Raman spectrum", "method": {"name": "harmonic modes at Γ, from force constants, Born charges and Raman tensors by perturbation theory in r²SCAN, with Placzek's formula for a powder's areas at 532 nm and 300 K, off resonance", "program": "The DFT code, with our own scripts for the modes, their symmetries and their areas", "known_error": "In our tests on 40 insulators, half of 110 measured Raman lines were met within 1.4%, and nine in ten within 7%; the line of largest area was the one that is measured strongest in 8 of 10 crystals (whose spectra we took from memory), and no efficiency was set against a measured one."}, "notes": ["Strongest means of largest area. Widths aren't calculated, and a narrow line may stand taller.", "Only a few kinds of bond are examined in naming a mode's motion, so it may also stretch others.", "Copper's filled 3d levels lie too high in r²SCAN, which often makes the gap far too narrow, so the electrons' response may be several times too large.", "Stability away from Γ wasn't calculated.", "The remaining notes are on the crystal's structure and ground state.", "r²SCAN puts Cu's and Ag's filled d levels too high, so such a compound's gap is typically 0.6 to 1.1 eV too narrow, and can close."], "caution": "Some of these results are doubtful; see the notes after them.", "structure": {"cell": {"a": 5.534, "b": 6.728, "c": 6.799, "alpha": 79.7, "beta": 65.99, "gamma": 65.78}, "sites": [["Cu", "1a", 0, 0, 0], ["Al", "1a", 0.2342, 0.2025, 0.4084], ["Al", "1a", 0.6225, 0.5901, 0.1995], ["Al", "1a", 0.7956, 0.8021, 0.6193], ["Se", "1a", 0.1613, 0.9018, 0.3084], ["Se", "1a", 0.3631, 0.1087, 0.713], ["Se", "1a", 0.5522, 0.3072, 0.0952], ["Se", "1a", 0.7592, 0.4923, 0.5127], ["Se", "1a", 0.97, 0.6861, 0.9027]], "relaxed_in": "r²SCAN", "starting_structure": "a guess, made by putting other elements into another crystal's structure, and relaxing or resizing it with learned potentials"}, "values": {"lines_allowed_by_symmetry": 24, "strongest_line_cm-1": 176, "strongest_line_percent_of_area": 25, "strongest_line_efficiency_1e-9_per_cm_per_sr": 760, "total_efficiency_1e-9_per_cm_per_sr": 3100, "lines": [{"frequency_cm-1": 77, "symmetry": "A", "area_percent_of_strongest": 12, "kinetic_energy_and_motion": "Se 55%, Cu 39%"}, {"frequency_cm-1": 80, "symmetry": "A", "area_percent_of_strongest": 11, "kinetic_energy_and_motion": "Se 50%, Cu 42%"}, {"frequency_cm-1": 82, "symmetry": "A", "area_percent_of_strongest": 8, "kinetic_energy_and_motion": "Cu 52%, Se 44%"}, {"frequency_cm-1": 103, "symmetry": "A", "area_percent_of_strongest": 18, "kinetic_energy_and_motion": "Se 75%, Al 19%"}, {"frequency_cm-1": 109, "symmetry": "A", "area_percent_of_strongest": 14, "kinetic_energy_and_motion": "Se 84%"}, {"frequency_cm-1": 124, "symmetry": "A", "area_percent_of_strongest": 77, "kinetic_energy_and_motion": "Se 88%"}, {"frequency_cm-1": 126, "symmetry": "A", "area_percent_of_strongest": 17, "kinetic_energy_and_motion": "Se 73%, Al 19%"}, {"frequency_cm-1": 130, "symmetry": "A", "area_percent_of_strongest": 7, "kinetic_energy_and_motion": "Se 76%, Al 19%"}, {"frequency_cm-1": 134, "symmetry": "A", "area_percent_of_strongest": 13, "kinetic_energy_and_motion": "Se 76%, Al 21%"}, {"frequency_cm-1": 161, "symmetry": "A", "area_percent_of_strongest": 54, "kinetic_energy_and_motion": "Se 76%, Cu 20%; stretches Cu–Se"}, {"frequency_cm-1": 176, "symmetry": "A", "area_percent_of_strongest": 100, "kinetic_energy_and_motion": "Se 92%"}, {"frequency_cm-1": 179, "symmetry": "A", "area_percent_of_strongest": 12, "kinetic_energy_and_motion": "Se 64%, Cu 32%; stretches Cu–Se"}, {"frequency_cm-1": 186, "symmetry": "A", "area_percent_of_strongest": 16, "kinetic_energy_and_motion": "Se 60%, Cu 36%; stretches Cu–Se"}, {"frequency_cm-1": 200, "symmetry": "A", "area_percent_of_strongest": "<1", "kinetic_energy_and_motion": "Se 95%"}, {"frequency_cm-1": 203, "symmetry": "A", "area_percent_of_strongest": 10, "kinetic_energy_and_motion": "Se 93%"}, {"frequency_cm-1": 290, "symmetry": "A", "area_percent_of_strongest": 1, "kinetic_energy_and_motion": "Al 72%, Se 28%; stretches Al–Se"}, {"frequency_cm-1": 294, "symmetry": "A", "area_percent_of_strongest": "<1", "kinetic_energy_and_motion": "Al 71%, Se 29%; stretches Al–Se"}, {"frequency_cm-1": 330, "symmetry": "A", "area_percent_of_strongest": 2, "kinetic_energy_and_motion": "Al 84%, Se 16%; stretches Al–Se"}, {"frequency_cm-1": 337, "symmetry": "A", "area_percent_of_strongest": 1, "kinetic_energy_and_motion": "Al 79%, Se 21%; stretches Al–Se"}, {"frequency_cm-1": 340, "symmetry": "A", "area_percent_of_strongest": 1, "kinetic_energy_and_motion": "Al 79%, Se 21%; stretches Al–Se"}, {"frequency_cm-1": 368, "symmetry": "A", "area_percent_of_strongest": 12, "kinetic_energy_and_motion": "Al 80%, Se 20%; stretches Al–Se"}, {"frequency_cm-1": 376, "symmetry": "A", "area_percent_of_strongest": 16, "kinetic_energy_and_motion": "Al 86%; stretches Al–Se"}, {"frequency_cm-1": 386, "symmetry": "A", "area_percent_of_strongest": 2, "kinetic_energy_and_motion": "Al 84%, Se 16%; stretches Al–Se"}, {"frequency_cm-1": 406, "symmetry": "A", "area_percent_of_strongest": "<1", "kinetic_energy_and_motion": "Al 86%; stretches Al–Se"}], "optical_modes_by_where_symmetry_allows_them": {"Raman and infrared": "24A"}, "mean_electronic_permittivity": 6.11}, "ground_state": {"method": "r²SCAN", "program": "dft", "energy_above_hull_meV_per_atom": 2, "magnetic_order": "none"}, "notes_on_the_results": {"notes": ["The line at 124 cm⁻¹ is 77% as strong as the strongest, so the calculation's error could make them change places.", "In the vibration at 176 cm⁻¹, with the largest move of an atom taken as 0.1 Å, the first-order changes of length include +0.02 to +0.05 Å for Al–Se (2.36 to 2.48 Å long, and changing most at 2.47) and −0.13 to −0.02 Å for Cu–Se (2.41 to 2.48 Å long, and changing most at 2.43).", "For the three strongest lines, the sites with at least 15% of the kinetic energy are: Se2 (36%), Se5 (24%) and Se3 (18%) in the A line at 176 cm⁻¹; Se5 (38%), Se3 (24%) and Se4 (19%) in the A line at 124 cm⁻¹; Se1 (57%) and Cu (20%) in the A line at 161 cm⁻¹. An element's sites are numbered in the structure's order.", "With a least direct gap of only 2.16 eV in r²SCAN, the Raman strengths are rough, and in our test a gap of 1.2 eV gave ZnO the wrong strongest line. They grow fast as a gap narrows, so any error in the gap shows in them, and a laser of 2.33 eV that is near the real gap, or above it, gives other strengths, by resonance.", "Polar modes are given at their transverse frequencies, with only the Raman area that is scattered within about 15 cm⁻¹ of those. Their longitudinal and oblique waves scatter at other frequencies, up to 424 cm⁻¹, and are left out of the lines, the total and the shares."]}, "run_times": {"this_property": ["r²SCAN DFPT Γ-point phonons, permittivity and Born charges with their ground state (9 atoms, 80 k-points, further k-points of its own for the field's response): 90 s on 16 vCPUs (Intel Xeon).", "r²SCAN DFPT Raman tensors and χ⁽²⁾ with their ground state (9 atoms, 4×4×4 k-mesh, 252-point k-mesh for the density and further k-points of its own for the field's response): 4.2 min on 16 vCPUs (AMD EPYC).", "Together these used 91 vCPU-minutes."]}}